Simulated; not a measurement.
{"property": "local vibrational modes of a defect", "host": "silicon", "formula": "Si", "defect": "N on a site of Si", "symbol": "N_Si", "charge": "0", "space_group_of_the_host": "Fd-3m", "series": ["Local modes of an atom on a site of Si in silicon", "Local modes of N_Si in silicon, by charge", "Local modes of N_Si(0) across hosts"], "method": "Every value is calculated by DFT, and not measured, in the plane-wave PAW program VASP 6.6.1, and is in the meta-GGA r²SCAN unless it's under another method's name. The cell has 216 sites, on the lattice of r²SCAN in our DFT code, with one mean-value k-point, a cutoff of 500 eV and the PAW files N_GW_new and Si. Each run began with a rough one in PBEsol. The form and spin that it starts from were the lowest at this charge in HSE06, in a search of many sites, shapes and spins in our DFT code, on an earlier build, in which this charge is stable for some Fermi levels. That leaves out states whose carrier spreads into the host's bands. Such a search misses a lower form in about 4% of cases. r²SCAN relaxed that start, and moved the light atom (N#1) by ±0.02 Å along three axes. The other force constants began as the perfect supercell's in r²SCAN, with guessed springs for new bonds. Those that a local mode needs were then calculated, by further moves along it, until at least 95% of it lay along calculated moves. That analysis is by our own code. To compare methods, r²SCAN, the screened hybrid HSE06 and the GGAs PBEsol and RPBE were each set to relax the defect in a cell of 64 sites with one k-point, and to move it there along the highest of those modes, up to three (only the highest of a degenerate set), allowing for a small change in their shape. All keep that one lattice. Each method's own would change its values. There is no dispersion term, spin–orbit coupling, temperature or zero-point expansion of the lattice.", "lab_check": "For modes of heavier atoms, r²SCAN passed a check against 45 measured lines in semiconductors, with none in an oxide. It found no mode for one. Its harmonic values of the rest were 2.0% off on average and 9% at worst, and its changes between defects in one host were 8% off, with the right sign in 269 of the 270 that were over 3%. HSE06 was about 2% off, and PBEsol and RPBE 3 to 4% too low. Over both H and heavier atoms, 45 isotope shifts were 4.6% off. Most of the measured lines were read in abstracts, reviews and tables, and no mode in a gap of the host's bands was among them.", "known_error": "In four defects in silicon, a 2×2×2 k-mesh changed the local modes in this cell by at most 1.3%. But it changed the two of H beside Pt by 6% and 25%, and H beside Ag didn't converge on it, so a defect with a deep level and a soft bond can be much further off. Harder PAW files at 950 eV changed 115 defects' modes by 0.5% on average and 7% at most. Moving every atom changed three defects' by at most 0.2%. A mode near a band's edge can count as local in one cell and not in another, and one can be missed if it's weakly localised, above all in a gap, or if it lies mostly on a displaced neighbour. Under 1,000 cm⁻¹ HSE06's values, which come from its forces, are now and then rough. ", "definitions": "A local mode here lies outside the perfect crystal's phonon bands (over 1% above their top, or in a gap and 2.5% clear of them), and has at least 30% of its kinetic energy on the light atoms and their neighbours. The defect's other atoms may have modes of their own, which are given apart, and only where they were calculated and lie over 2% above the bands. The point group is that of the atoms within about 3 Å of the defect, to 0.05 Å. Modes that it makes degenerate are given as one, at their mean, since the cell's shape and its k-points can split them, and can lower the point group too. Wavenumbers are harmonic unless they're called anharmonic, and are for each element's commonest isotope. Whether a mode shows in infrared absorption or Raman scattering isn't calculated. A light atom's force constants and own wavenumbers are with every other atom held, along its three principal axes, and aren't lines of a spectrum. Its quartiles are those of the wavenumbers among which its kinetic energy along that axis is shared once all atoms move. Inside the host's bands these are rough, since they rest mostly on the perfect crystal's force constants, and are no sharp lines. A small v is a vacancy.", "structure_in_r²SCAN": {"shape": "One N lies 0.58 Å from a 4-fold site of Si, with 3 Si at 1.84 to 1.85 Å.", "point_group": "C3v", "atoms_Å": {"N#1": "0.000 0.000 0.000", "Si#2": "-0.889 0.885 -1.353", "Si#3": "1.351 0.887 0.890", "Si#4": "-0.888 -1.358 0.887", "Si#5": "1.803 -1.812 -1.805"}, "largest_force_left_eV/Å": 0.005}, "electrons_in_r²SCAN": {"net_spin_μB": 1, "moments_in_the_atoms'_spheres_μB": {"N#1": 0.05, "Si#5": 0.23}, "least_gap_within_one_spin_at_the_k_point_eV": 0.88, "energies_of_other_net_spins_above_it_unrelaxed_with_64_sites_and_one_k_point_eV": {"3 μB": 1.22}}, "top_of_the_host's_phonon_bands_in_r²SCAN": "519 cm⁻¹, from the force constants of a perfect cell of 216 sites.", "local_modes": [{"r²SCAN_wavenumber_cm⁻¹": 656, "degeneracy": 2, "split_in_this_cell_into_cm⁻¹": [659, 653], "lies": "26% above the host's phonon bands", "shares_of_its_kinetic_energy": {"N#1": 0.78, "Si#3": 0.07, "Si#2": 0.07, "Si#4": 0.07}, "isotopes_in_r²SCAN": [{"change": "¹⁵N in place of ¹⁴N at N#1", "wavenumber_cm⁻¹": 639, "shift_cm⁻¹": -17.2}], "by_method_with_64_sites_and_one_k_point_cm⁻¹": {"r²SCAN": 649, "HSE06": 673, "PBEsol": 634, "RPBE": 626}, "methods'_range_as_%_of_their_mean": 7.4}], "light_atoms_in_r²SCAN": [{"atom": "N#1", "neighbours_Å": {"Si#2": 1.845, "Si#3": 1.845, "Si#4": 1.849}, "principal_axes": [{"axis": "0.69 -0.03 0.72", "force_constant_eV/Å²": 18.4, "own_wavenumber_cm⁻¹": 597, "quartiles_cm⁻¹": [660, 660, 660]}, {"axis": "-0.43 -0.82 0.38", "force_constant_eV/Å²": 18.0, "own_wavenumber_cm⁻¹": 591, "quartiles_cm⁻¹": [650, 650, 650]}, {"axis": "-0.58 0.57 0.58", "force_constant_eV/Å²": 4.98, "own_wavenumber_cm⁻¹": 311, "quartiles_cm⁻¹": [270, 300, 350]}]}], "bonds_by_method_with_64_sites_and_one_k_point_Å": {"mean from N#1 to Si#2, Si#3 and Si#4": {"r²SCAN": 1.855, "HSE06": 1.849, "PBEsol": 1.862, "RPBE": 1.874}}, "host_crystal": {"primitive_cell_Å": ["0.0000 2.7221 -2.7221", "-2.7221 -2.7221 0.0000", "0.0000 2.7221 2.7221"], "supercell_matrices": {"216 sites": [[-3, -6, -3], [-3, 0, 3], [-3, 0, -3]], "64 sites": [[-2, -4, -2], [-2, 0, 2], [-2, 0, -2]]}}, "run_times": ["r²SCAN relaxation, force constants and local modes, in VASP, in the main cell (216 atoms): 8,384 s on 32 vCPUs (AMD EPYC).", "r²SCAN relaxation and displacements, in VASP, in the small cell (64 atoms): 407 s on 16 vCPUs (AMD EPYC).", "HSE06 relaxation and displacements, in VASP, in the small cell (64 atoms): 425 s on 32 vCPUs (Intel Xeon).", "PBEsol relaxation and displacements, in VASP, in the small cell (64 atoms): 241 s on 16 vCPUs (AMD EPYC).", "RPBE relaxation and displacements, in VASP, in the small cell (64 atoms): 238 s on 16 vCPUs (AMD EPYC).", "r²SCAN single point at another spin, in VASP, in the small cell (64 atoms): 88 s on 16 vCPUs (AMD EPYC)."]}